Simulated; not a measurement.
{"material": "P6₄22 TaSi₂(10-11) on P-4m2 InGaSb₂(100) [zincblende (110)]", "family": "metals on semiconductors and insulators", "design": {"substrate": "InGaSb2", "film": "TaSi2", "fit": 1}, "method": "One abrupt interface between two stoichiometric slabs in vacuum, at 0 K, with the film strained to the substrate. Indices are on the axes of each space group's standard setting. Each crystal was relaxed beforehand in r²SCAN+rVV10 in VASP. The learned potential PET-MAD ranked its faces and endings, and with D3 chose the arrangement, and but for magnetic metals and some other magnets set the film's thinning and inner displacements and each slab's far face, which DFT holds as they are. r²SCAN+rVV10 in our DFT code (PAW, 480 eV, dipole correction) relaxed up to 6 Å on each side of the interface, and the same atoms of each slab alone, for up to three pairs of endings. The values are those of the pair with the highest work of separation less the cost of its two cuts, which is the potential's less what the bare slabs gain in DFT. Band edges are those of the unstrained bulk crystals in HSE06, plus any spin–orbit shift from r²SCAN in VASP, lined up by the atoms' potentials in each slab's middle, and followed to the interface along any field there.", "check_against_measurements": {"summary": "The barriers were compared with published measurements on 249 pairs, whatever face was measured and with a pair's two barriers related by its measured gap, and were 0.45 eV off for electrons and 0.53 for holes (root mean square), with the largest misses on wide gaps. Their differences between two substrates under one metal beat predicting none, though for electrons only narrowly without the gaps of over 5 eV, but those between two metals on one substrate didn't: they were 0.44 eV off against 0.38, though 70% of those measured at 0.2 eV or more had the right sign. The works were compared with those of 62 pairs, mostly from liquid drops on ceramics or glass and then raised by 28% (the median by which the solid metals' calculated surface energies exceed their liquids' measured surface tensions), and were 0.76 J/m² too high on average, most of all on nitrides, SiC and diamond, and their differences were worse than predicting none (1.04 against 0.54 J/m²). The dipole is unchecked. Where two metals' barriers were calculated to differ by 0.65 eV or more, the measured difference was typically a third of that, so a ranking of metals is the calculation's, and may not hold in real contacts. The 25 electron barriers that were calculated at 0.6 eV or less, with 1.5 eV or more for holes, were 0.5 eV too low on average. About a fifth of the library was added after this comparison: most of its magnets, ordered alloys and semimetals, every crystal of over 24 atoms, and those with Pr, Nd or a noble gas. Eleven electron barriers with those metals, seven of them Cr's, were then 0.77 eV off, or 0.43 without Cr on BN, which was 2.2 eV too low. Three more were stopped unfinished.", "properties": {"electron barrier": {"bar": "missed, with an error in a change of substrate of 0.63 eV, against a bar of 0.40 and 1.31 for predicting no change", "least_change_taken_as_resolved": "0.65 eV"}, "hole barrier": {"bar": "missed, with an error in a change of substrate of 0.80 eV, against a bar of 0.40 and 1.71 for predicting no change", "least_change_taken_as_resolved": "0.8 eV"}}, "failed": {"a barrier's change between two metals on one substrate": "an error of 0.44 eV, against a bar of 0.40 and 0.38 for predicting no change", "work of separation": "an error in a change of 1.04 J/m², against a bar of 0.45 and 0.54 for predicting no change"}}, "known_limit": "Against measurements of liquid metals on crystals with a gap, this method's works of separation did worse than predicting no change. They are those of ideal, clean faces, and can be many times the measured ones, above all on diamond, SiC and nitrides.", "warnings": ["Under this face, InGaSb₂'s ordered cell has planes with unlike shares of In and Ga, where a random alloy's are alike. So its bare levels and the values belong to this ordering and ending, and needn't be the alloy's.", "InGaSb₂ is a small ordered cell, which stands for a crystal whose mixed atoms are usually disordered. Its gap and band edges may differ from a random one's by a few tenths of an eV.", "Nothing tests how far the two crystals would react in time, or whether this interface could be grown. Other faces, endings or oxygen contents can give very different values."], "caution": "Some of these results are doubtful; see the notes after them.", "substrate": {"formula": "InGaSb2", "space_group": "P-4m2", "lattice_lengths_A": [4.445, 4.445, 6.388], "face": "(100)", "cells_in_the_ending": 1, "outer_planes_before_relaxing": "InSb, GaSb at 2.2 Å", "on_the_relaxed_bare_face": "each element's outermost atom lies at a depth of 0.0 Å for Sb, 0.7 Å for In and 2.4 Å for Ga", "hse06_gap_eV": 0.11, "r2scan_rvv10_gap_without_spin_orbit_coupling_eV": 0.06, "spin_orbit_coupling_included": true, "bare_ionisation_energy_eV": 4.44, "bare_electron_affinity_eV": 4.33}, "film": {"formula": "TaSi2", "space_group": "P6_422", "lattice_lengths_A": [4.767, 4.767, 6.553], "face": "(10-11)", "cells_in_the_ending": 1, "outer_planes_before_relaxing": "Si, TaSi at 0.5 Å, Ta at 1.1 Å, TaSi at 1.7 Å", "on_the_relaxed_bare_face": "each element's outermost atom lies at a depth of 0.0 Å for Si and 0.7 Å for Ta", "note": "The lattice lengths are the unstrained crystal's, and the bare levels the strained film's.", "bare_work_function_eV": 4.64}, "fit": "4 cells of TaSi₂(10-11) on 5 of InGaSb₂(100), with [11-2-3] along [011], in 142.0 Å² and 244 atoms; the film is strained by +0.5% and −4.3% in the plane and +1.1% along its normal", "values": {"electron_barrier_eV": -0.16, "hole_barrier_eV": 0.28, "work_of_separation_J_per_m2": 1.27, "shortest_distance_across_A": 2.53, "interface_dipole_eV": 0.47}, "standard_errors": {"work_of_separation_J_per_m2": 0.01, "electron_barrier_eV": 0.21, "hole_barrier_eV": 0.21, "interface_dipole_eV": 0.24, "shortest_distance_across_A": 0.02}, "definitions": {"electron_barrier_eV": "The substrate's conduction edge less the Fermi level.", "hole_barrier_eV": "The Fermi level less the substrate's valence edge.", "work_of_separation_J_per_m2": "The energy to part the interface into two relaxed slabs, with the film still strained.", "shortest_distance_across_A": "The shortest distance between an atom of the substrate and one of the film.", "interface_dipole_eV": "How far joining raises the film's levels against the substrate's, from where a common vacuum level puts them.", "standard_errors": "Rough allowances for tied endings, a field in a slab, charge in r²SCAN's bands or a semimetal's gap on the k-mesh. They aren't statistical, and leave out the method's own error."}, "search": ["the learned potential PET-MAD, with D3's dispersion, relaxed 96 placings of 6 pairs of endings, and has a work of separation of 1.45 J/m² for this one", "InGaSb₂ ends, before relaxing and in one cell of its face, in InSb, GaSb at 2.2 Å", "TaSi₂ ends, before relaxing and in one cell of its face, in Si, TaSi at 0.5 Å, Ta at 1.1 Å, TaSi at 1.7 Å", "InGaSb₂'s indices are on its ordered cell's axes, and its (100) is the (110) face of its parent zincblende", "TaSi₂ is chiral, and the search may have laid it in either hand"], "other_endings": ["in the same DFT with InGaSb₂ ending in GaSb, InSb at 2.2 Å, which ranks 0.01 J/m² behind: electron barrier −0.04 eV, hole barrier 0.16 eV, dipole +0.21 eV and work of separation 1.26 J/m², with a bare ionisation energy of 4.58 eV for InGaSb₂ and Si–Ga nearest across (its joined cell's furthest atom, of Sb, moved 1.59 Å; less sure, for charge in r²SCAN's own bands, a negative barrier and a rearranged joined cell)", "in the same DFT with InGaSb₂ ending in GaSb, InSb at 2.2 Å and TaSi₂ ending in Si, Si at 0.7 Å, TaSi at 1.2 Å, Ta at 1.8 Å (the cut goes through a plane of Si₂, and leaves it partly filled, with Si), which ranks 0.18 J/m² behind: electron barrier −0.09 eV, hole barrier 0.20 eV, dipole +0.28 eV and work of separation 0.92 J/m², with a bare ionisation energy of 4.58 eV for InGaSb₂, a bare work function of 4.66 eV for TaSi₂ and Si–Ga nearest across (its joined cell's furthest atom, of Sb, moved 1.79 Å; less sure, for charge in r²SCAN's own bands, a negative barrier, a rearranged joined cell and the start of a reaction or of mixing)", "another pair of endings ties with the first, in this ranking or in the potential's alone, so its values could have come first"], "bonding": "shortest distance across 2.53 Å (Si–Sb, the film's atom first); contacts within 1.17 times their covalent radii and 0.7 Å of both atoms' shortest: Si–Sb 2.8 per nm² at 2.53–2.75 Å, Si–In 4.2 per nm² at 2.63–2.95 Å, Ta–Sb 3.5 per nm² at 2.75–3.07 Å, Ta–In 7.7 per nm² at 2.93–3.20 Å", "structure": {"cell_A": [[4.445, 6.388, 0.0], [-13.334, 12.776, 0.0], [0.0, 0.0, 50.4]], "symbols": "Ga Sb In Sb Ga Sb In Sb Ga Sb In Sb Ga Sb In Sb Ga Sb In Sb Ga Sb In Sb Ga Sb In Sb Ga Sb In Sb Ga Sb In Sb Ga Sb In Sb Ga Sb In Sb Ga Sb In Sb Ga Sb In Sb Ga Sb In Sb Ga Sb In Sb Ga Sb In Sb Ga Sb In Sb Ga Sb In Sb Ga Sb In Sb Ga Sb In Sb Ga Sb In Sb Ga Sb In Sb Ga Sb In Sb Ga Sb In Sb Ga Sb In Sb Si Si Si Si Ta Ta Ta Si Si Si Si Si Si Ta Ta Ta Si Si Si Si Si Si Ta Ta Ta Si Si Si Si Si Si Ta Ta Ta Si Si Si Si Si Si Ta Ta Ta Si Si Si Si Si Si Ta Ta Ta Si Si Si Si Si Si Ta Ta Ta Si Si Si Si Si Si Ta Ta Ta Si Si Si Si Si Si Ta Ta Ta Si Si Si Si Si Si Ta Ta Ta Si Si Si Si Si Si Ta Ta Ta Si Si Si Si Si Si Ta Ta Ta Si Si Si Si Si Si Ta Ta Ta Si Si Si Si Si Si Ta Ta Ta Si Si Si Si Si Si Ta Ta Ta Si Si Si Si Si Si Ta Ta Ta Si Si", "substrate_atoms": 100, "positions_from_the_learned_potential_A": [[-6.67, 15.53, 8.35], [-8.89, 14.34, 7.49], [-8.89, 12.86, 9.92], [-11.11, 11.12, 10.08], [-6.67, 15.97, 12.25], [-8.89, 14.48, 12.25], [-8.89, 12.78, 14.47], [-11.11, 11.07, 14.47], [-6.67, 15.97, 16.69], [-8.89, 14.48, 16.69], [-8.89, 12.78, 18.91], [-11.11, 11.07, 18.91], [-6.67, 15.97, 21.14], [-8.89, 14.48, 21.14], [-8.93, 12.72, 23.29], [-11.16, 11.07, 23.33], [-6.79, 15.97, 25.52], [-8.93, 14.36, 25.54], [-8.81, 12.96, 28.0], [-7.43, 17.52, 27.66], [-2.23, 9.15, 8.35], [-4.45, 7.95, 7.49], [-4.44, 6.47, 9.92], [-2.22, 11.12, 10.08], [-2.22, 9.58, 12.25], [-4.44, 8.1, 12.25], [-4.44, 6.39, 14.47], [-2.22, 11.07, 14.47], [-2.22, 9.58, 16.69], [-4.44, 8.1, 16.69], [-4.44, 6.39, 18.91], [-2.22, 11.07, 18.91], [-2.22, 9.58, 21.14], [-4.44, 8.1, 21.14], [-4.44, 6.44, 23.41], [-2.17, 11.05, 23.41], [-2.12, 9.48, 25.59], [-4.47, 8.21, 25.67], [-4.63, 7.83, 28.45], [-1.01, 10.69, 27.8], [-6.67, 9.15, 8.35], [-4.45, 14.34, 7.49], [-4.44, 12.86, 9.92], [-6.67, 11.12, 10.08], [-6.67, 9.58, 12.25], [-4.44, 14.48, 12.25], [-4.44, 12.78, 14.47], [-6.67, 11.07, 14.47], [-6.67, 9.58, 16.69], [-4.44, 14.48, 16.69], [-4.44, 12.78, 18.91], [-6.67, 11.07, 18.91], [-6.67, 9.58, 21.14], [-4.44, 14.48, 21.14], [-4.45, 12.68, 23.28], [-6.71, 11.06, 23.34], [-6.73, 9.63, 25.56], [-4.53, 14.49, 25.42], [-4.39, 13.3, 27.94], [-7.76, 10.2, 28.06], [-11.11, 15.53, 8.35], [-0.0, 1.56, 7.49], [0.0, 0.08, 9.92], [2.22, 4.74, 10.08], [2.22, 3.19, 12.25], [0.0, 1.71, 12.25], [0.0, 0.0, 14.47], [2.22, 4.68, 14.47], [2.22, 3.19, 16.69], [0.0, 1.71, 16.69], [0.0, 0.0, 18.91], [2.22, 4.68, 18.91], [2.22, 3.19, 21.14], [0.0, 1.71, 21.14], [-0.0, 0.07, 23.42], [2.26, 4.7, 23.31], [-11.11, 15.92, 25.43], [-0.08, 1.86, 25.65], [0.55, 1.08, 28.27], [2.9, 4.6, 27.56], [-2.23, 2.76, 8.35], [-0.0, 7.95, 7.49], [0.0, 6.47, 9.92], [-2.22, 4.74, 10.08], [-2.22, 3.19, 12.25], [0.0, 8.1, 12.25], [0.0, 6.39, 14.47], [-2.22, 4.68, 14.47], [-2.22, 3.19, 16.69], [0.0, 8.1, 16.69], [0.0, 6.39, 18.91], [-2.22, 4.68, 18.91], [-2.22, 3.19, 21.14], [0.0, 8.1, 21.14], [0.06, 6.44, 23.4], [-2.2, 4.78, 23.29], [-2.24, 3.38, 25.51], [0.17, 8.06, 25.74], [0.19, 6.62, 28.26], [-2.36, 5.46, 27.34], [-1.9, 9.07, 42.84], [-2.35, 6.67, 42.91], [-2.02, 12.07, 42.23], [-4.62, 7.89, 41.82], [0.54, 8.77, 41.69], [-4.04, 5.5, 41.11], [-2.17, 7.81, 40.48], [-1.48, 10.26, 40.53], [-6.06, 6.92, 40.0], [-3.39, 3.67, 39.39], [-4.12, 9.26, 39.38], [-3.67, 6.86, 38.7], [-1.79, 9.16, 38.24], [-1.0, 11.56, 38.18], [-1.24, 6.72, 37.61], [0.7, 9.03, 37.04], [-3.07, 5.1, 36.99], [-3.25, 8.15, 36.47], [-5.0, 6.5, 35.88], [-1.26, 10.5, 35.85], [-0.81, 8.11, 35.19], [-3.38, 3.98, 34.73], [-2.6, 6.39, 34.69], [-2.84, 9.53, 34.09], [-5.35, 5.43, 33.52], [-4.67, 7.89, 33.47], [-0.4, 9.35, 32.96], [-2.16, 7.71, 32.38], [-2.83, 5.31, 32.36], [-2.42, 10.89, 31.59], [-4.95, 6.76, 31.19], [-4.21, 9.16, 31.17], [-4.4, 4.32, 30.63], [-2.49, 6.61, 30.08], [-1.72, 9.01, 29.93], [-2.07, 12.24, 29.5], [-6.34, 10.67, 42.84], [-6.8, 8.27, 42.91], [-6.46, 13.67, 42.23], [-9.06, 9.48, 41.82], [-3.91, 10.37, 41.69], [-4.04, 13.48, 41.11], [-6.61, 9.41, 40.48], [-5.92, 11.86, 40.53], [-6.06, 14.9, 40.0], [-3.39, 11.65, 39.39], [-8.56, 10.86, 39.38], [-8.12, 8.46, 38.7], [-6.24, 10.75, 38.24], [-5.45, 13.16, 38.18], [-5.69, 8.31, 37.61], [-3.75, 10.62, 37.04], [-3.07, 13.08, 36.99], [-7.7, 9.75, 36.47], [-5.0, 14.49, 35.88], [-5.7, 12.1, 35.85], [-5.26, 9.71, 35.19], [-3.38, 11.96, 34.73], [-7.05, 7.99, 34.7], [-7.29, 11.13, 34.1], [-5.35, 13.42, 33.52], [-9.12, 9.48, 33.49], [-4.83, 10.96, 32.94], [-6.59, 9.32, 32.4], [-2.84, 13.3, 32.39], [-6.84, 12.52, 31.57], [-4.99, 14.82, 31.15], [-8.63, 10.78, 31.25], [-4.41, 12.4, 30.62], [-6.97, 8.3, 30.13], [-6.06, 10.67, 29.99], [-6.52, 13.88, 29.46], [-10.79, 12.27, 42.84], [-6.8, 16.25, 42.91], [-10.91, 15.27, 42.23], [-9.06, 17.47, 41.82], [-8.35, 11.96, 41.69], [-8.48, 15.08, 41.11], [-11.06, 11.0, 40.48], [-10.37, 13.45, 40.53], [-10.51, 16.5, 40.0], [-7.84, 13.25, 39.39], [-8.56, 18.85, 39.38], [-8.12, 16.44, 38.7], [-10.68, 12.35, 38.24], [-9.89, 14.76, 38.18], [-10.13, 9.91, 37.61], [-8.19, 12.22, 37.04], [-7.52, 14.68, 36.99], [-7.7, 17.73, 36.47], [-9.45, 16.09, 35.88], [-10.15, 13.7, 35.85], [-9.7, 11.3, 35.19], [-7.82, 13.57, 34.74], [-7.05, 15.98, 34.71], [-11.73, 12.74, 34.1], [-9.79, 15.04, 33.53], [-9.12, 17.49, 33.49], [-9.27, 12.58, 32.97], [-11.03, 10.9, 32.44], [-7.28, 14.9, 32.4], [-11.28, 14.12, 31.66], [-9.41, 16.42, 31.13], [-8.63, 18.79, 31.24], [-8.86, 13.98, 30.65], [-6.95, 16.28, 30.15], [-10.56, 12.23, 30.19], [-10.81, 15.42, 29.38], [2.55, 7.48, 42.84], [2.09, 5.07, 42.91], [-2.02, 4.09, 42.23], [-0.17, 6.29, 41.82], [0.54, 0.78, 41.69], [0.41, 3.9, 41.11], [2.28, 6.21, 40.48], [-1.48, 2.28, 40.53], [-1.62, 5.32, 40.0], [1.05, 2.07, 39.39], [0.33, 7.67, 39.38], [0.77, 5.26, 38.7], [2.65, 7.56, 38.24], [-1.0, 3.58, 38.18], [3.2, 5.12, 37.61], [0.7, 1.04, 37.04], [1.37, 3.5, 36.99], [1.19, 6.55, 36.47], [-0.56, 4.91, 35.88], [-1.26, 2.52, 35.85], [3.63, 6.51, 35.19], [1.07, 2.39, 34.74], [1.84, 4.8, 34.7], [1.6, 7.94, 34.11], [-0.9, 3.85, 33.52], [-0.23, 6.31, 33.47], [-0.39, 1.4, 32.98], [2.29, 6.12, 32.42], [1.61, 3.73, 32.37], [-2.42, 2.88, 31.68], [-0.54, 5.18, 31.11], [0.22, 7.58, 31.18], [0.07, 2.75, 30.62], [1.92, 5.11, 30.12], [2.73, 7.47, 30.14], [-1.98, 4.05, 29.49]], "relaxed_positions_A": [[-6.67, 15.53, 8.35], [-8.89, 14.34, 7.49], [-8.89, 12.86, 9.92], [-11.11, 11.12, 10.08], [-6.67, 15.97, 12.25], [-8.89, 14.48, 12.25], [-8.89, 12.78, 14.47], [-11.11, 11.07, 14.47], [-6.67, 15.97, 16.69], [-8.89, 14.48, 16.69], [-8.89, 12.78, 18.91], [-11.11, 11.07, 18.91], [-6.67, 15.97, 21.14], [-8.89, 14.48, 21.14], [-8.94, 12.8, 23.35], [-11.17, 11.12, 23.28], [-6.7, 15.99, 25.42], [-8.86, 14.45, 25.59], [-8.92, 12.88, 27.95], [-6.89, 17.55, 27.57], [-2.23, 9.15, 8.35], [-4.45, 7.95, 7.49], [-4.44, 6.47, 9.92], [-2.22, 11.12, 10.08], [-2.22, 9.58, 12.25], [-4.44, 8.1, 12.25], [-4.44, 6.39, 14.47], [-2.22, 11.07, 14.47], [-2.22, 9.58, 16.69], [-4.44, 8.1, 16.69], [-4.44, 6.39, 18.91], [-2.22, 11.07, 18.91], [-2.22, 9.58, 21.14], [-4.44, 8.1, 21.14], [-4.42, 6.42, 23.39], [-2.15, 11.03, 23.38], [-2.14, 9.48, 25.57], [-4.48, 8.2, 25.62], [-4.7, 7.8, 28.38], [-1.07, 10.6, 27.81], [-6.67, 9.15, 8.35], [-4.45, 14.34, 7.49], [-4.44, 12.86, 9.92], [-6.67, 11.12, 10.08], [-6.67, 9.58, 12.25], [-4.44, 14.48, 12.25], [-4.44, 12.78, 14.47], [-6.67, 11.07, 14.47], [-6.67, 9.58, 16.69], [-4.44, 14.48, 16.69], [-4.44, 12.78, 18.91], [-6.67, 11.07, 18.91], [-6.67, 9.58, 21.14], [-4.44, 14.48, 21.14], [-4.43, 12.62, 23.23], [-6.74, 11.09, 23.3], [-6.75, 9.57, 25.45], [-4.51, 14.44, 25.33], [-4.4, 13.65, 27.98], [-7.6, 10.21, 27.97], [-11.11, 15.53, 8.35], [-0.0, 1.56, 7.49], [0.0, 0.08, 9.92], [2.22, 4.74, 10.08], [2.22, 3.19, 12.25], [0.0, 1.71, 12.25], [0.0, 0.0, 14.47], [2.22, 4.68, 14.47], [2.22, 3.19, 16.69], [0.0, 1.71, 16.69], [0.0, 0.0, 18.91], [2.22, 4.68, 18.91], [2.22, 3.19, 21.14], [0.0, 1.71, 21.14], [-0.05, 0.08, 23.44], [2.25, 4.67, 23.32], [-11.1, 15.91, 25.49], [-0.06, 1.83, 25.69], [0.5, 0.8, 28.27], [2.51, 4.9, 27.45], [-2.23, 2.76, 8.35], [-0.0, 7.95, 7.49], [0.0, 6.47, 9.92], [-2.22, 4.74, 10.08], [-2.22, 3.19, 12.25], [0.0, 8.1, 12.25], [0.0, 6.39, 14.47], [-2.22, 4.68, 14.47], [-2.22, 3.19, 16.69], [0.0, 8.1, 16.69], [0.0, 6.39, 18.91], [-2.22, 4.68, 18.91], [-2.22, 3.19, 21.14], [0.0, 8.1, 21.14], [0.09, 6.43, 23.42], [-2.18, 4.76, 23.32], [-2.22, 3.4, 25.6], [0.17, 8.09, 25.73], [0.11, 6.7, 28.25], [-2.47, 5.57, 27.35], [-1.89, 9.05, 42.89], [-2.35, 6.65, 42.96], [-2.01, 12.05, 42.28], [-4.61, 7.86, 41.87], [0.54, 8.75, 41.74], [-4.03, 5.48, 41.15], [-2.16, 7.79, 40.53], [-1.47, 10.24, 40.58], [-6.06, 6.9, 40.05], [-3.39, 3.65, 39.44], [-4.11, 9.24, 39.43], [-3.67, 6.84, 38.75], [-1.78, 9.13, 38.29], [-1.0, 11.54, 38.22], [-1.24, 6.69, 37.66], [0.71, 9.0, 37.09], [-3.07, 5.07, 37.03], [-3.25, 8.13, 36.52], [-5.0, 6.48, 35.92], [-1.25, 10.48, 35.9], [-0.81, 8.09, 35.23], [-3.38, 3.96, 34.77], [-2.61, 6.38, 34.71], [-2.83, 9.5, 34.1], [-5.34, 5.4, 33.53], [-4.67, 7.87, 33.47], [-0.39, 9.33, 32.98], [-2.13, 7.68, 32.38], [-2.84, 5.32, 32.37], [-2.43, 10.89, 31.58], [-5.0, 6.75, 31.15], [-4.16, 9.12, 31.18], [-4.39, 4.3, 30.66], [-2.52, 6.62, 30.05], [-1.69, 9.0, 29.96], [-2.11, 12.21, 29.46], [-6.34, 10.65, 42.89], [-6.79, 8.24, 42.96], [-6.45, 13.65, 42.28], [-9.06, 9.46, 41.87], [-3.9, 10.34, 41.74], [-4.03, 13.46, 41.15], [-6.6, 9.39, 40.53], [-5.92, 11.83, 40.58], [-6.06, 14.88, 40.05], [-3.39, 11.63, 39.44], [-8.55, 10.84, 39.43], [-8.11, 8.43, 38.75], [-6.23, 10.73, 38.29], [-5.44, 13.14, 38.22], [-5.68, 8.29, 37.66], [-3.74, 10.6, 37.09], [-3.07, 13.06, 37.03], [-7.69, 9.73, 36.52], [-5.0, 14.47, 35.92], [-5.69, 12.08, 35.9], [-5.25, 9.68, 35.23], [-3.38, 11.94, 34.75], [-7.05, 7.97, 34.71], [-7.27, 11.11, 34.11], [-5.34, 13.4, 33.53], [-9.11, 9.48, 33.49], [-4.83, 10.94, 32.96], [-6.56, 9.29, 32.42], [-2.84, 13.3, 32.38], [-6.86, 12.54, 31.59], [-5.04, 14.83, 31.13], [-8.59, 10.77, 31.24], [-4.42, 12.41, 30.64], [-7.0, 8.3, 30.11], [-6.03, 10.64, 30.02], [-6.58, 13.88, 29.43], [-10.78, 12.25, 42.89], [-6.79, 16.23, 42.96], [-10.9, 15.25, 42.28], [-9.06, 17.45, 41.87], [-8.35, 11.94, 41.74], [-8.48, 15.06, 41.15], [-11.05, 10.98, 40.53], [-10.36, 13.43, 40.58], [-10.5, 16.48, 40.05], [-7.83, 13.23, 39.44], [-8.55, 18.82, 39.43], [-8.11, 16.42, 38.75], [-10.67, 12.33, 38.29], [-9.88, 14.73, 38.22], [-10.13, 9.89, 37.66], [-8.18, 12.2, 37.09], [-7.51, 14.65, 37.03], [-7.69, 17.71, 36.52], [-9.44, 16.06, 35.92], [-10.14, 13.67, 35.9], [-9.7, 11.28, 35.23], [-7.82, 13.54, 34.76], [-7.05, 15.97, 34.73], [-11.72, 12.72, 34.13], [-9.78, 15.02, 33.56], [-9.11, 17.48, 33.5], [-9.27, 12.56, 32.99], [-11.02, 10.89, 32.45], [-7.29, 14.9, 32.41], [-11.28, 14.14, 31.67], [-9.47, 16.44, 31.12], [-8.61, 18.79, 31.23], [-8.87, 13.99, 30.66], [-7.03, 16.3, 30.12], [-10.55, 12.21, 30.22], [-10.88, 15.43, 29.37], [2.55, 7.45, 42.89], [2.1, 5.05, 42.96], [-2.01, 4.07, 42.28], [-0.17, 6.27, 41.87], [0.54, 0.76, 41.74], [0.41, 3.88, 41.15], [2.28, 6.19, 40.53], [-1.47, 2.25, 40.58], [-1.61, 5.3, 40.05], [1.06, 2.05, 39.44], [0.34, 7.64, 39.43], [0.78, 5.24, 38.75], [2.66, 7.54, 38.29], [-1.0, 3.56, 38.22], [3.21, 5.1, 37.66], [0.71, 1.02, 37.09], [1.38, 3.48, 37.03], [1.2, 6.53, 36.52], [-0.55, 4.88, 35.92], [-1.25, 2.49, 35.9], [3.64, 6.49, 35.23], [1.07, 2.37, 34.78], [1.84, 4.79, 34.72], [1.62, 7.91, 34.13], [-0.89, 3.83, 33.55], [-0.23, 6.29, 33.47], [-0.38, 1.37, 33.01], [2.31, 6.11, 32.44], [1.61, 3.73, 32.39], [-2.42, 2.9, 31.7], [-0.58, 5.17, 31.1], [0.25, 7.56, 31.18], [0.07, 2.73, 30.64], [1.89, 5.11, 30.13], [2.71, 7.47, 30.18], [-2.04, 4.0, 29.48]], "largest_force_eV_per_A": 0.069}, "notes_on_the_results": {"warnings": ["r²SCAN inverts InGaSb₂'s bands, at least with spin–orbit coupling, so its shifts are those of its p and s levels at Γ, which were told apart once beforehand. Its edges are less sure for that.", "The Fermi level has reached r²SCAN's own conduction band, whose carriers hold it back, so the barriers are less sure. The edges are read just behind the relaxed atoms.", "A negative barrier's size isn't reliable, since the edges were corrected after the charge had settled, and the k-mesh misses the band's extremum. It means that there is little or no barrier, and that the other is about the gap.", "The joined cell has rearranged, moving an atom of In in InGaSb₂ by 1.6 Å, and another search could end elsewhere.", "The crystals have begun to react or mix, and the values include that. These atoms have lost at least half of their shortest bonds to their own crystal, and are bonded to the other: 1 Sb of InGaSb₂ (from In to Si)."]}, "run_times": ["structure search with the learned potential PET-MAD and D3 (244 atoms): 1,073 s on 16 vCPUs (AMD EPYC).", "r²SCAN+rVV10 potentials and edges of a bulk crystal in our DFT code (4 atoms): 4 s on 16 vCPUs (AMD EPYC).", "HSE06 band edges of a bulk crystal in our DFT code (4 atoms): 6 s on 16 vCPUs (AMD EPYC).", "r²SCAN+rVV10 relaxation of a slab in our DFT code, 7 runs (100 to 244 atoms): 147 to 2,328 s each on 16 vCPUs (AMD EPYC, Intel Xeon).", "r²SCAN+rVV10 single point of a slab in our DFT code, 3 runs (244 atoms): 324 to 525 s each on 60 vCPUs (Intel Xeon).", "r²SCAN+rVV10 single point of a slab in our DFT code, 4 runs (100 to 144 atoms): 120 to 178 s each on 16 vCPUs (AMD EPYC, Intel Xeon)."]}